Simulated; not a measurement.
{"formula": "Ta12NbO33", "space_group": "C2", "property": "orbital make-up of the electronic states", "method": {"name": "r²SCAN, with Löwdin's projections of the states", "program": "our DFT code", "known_error": "In our tests on 61 crystals, our DFT code and VASP agreed within 0.05 eV on a centre and 1 point on a share nine times in ten, but another choice of orbitals often changes a share by 10 to 60% of itself, and typically moves a centre by 0.1 eV, or by 0.3 for an early metal's d and 0.7 for a metal's p."}, "notes": ["Our DFT code projects the states on free atoms' orbitals, made orthogonal by Löwdin's method, and our own script averages over energy, so counts and shares are approximate.", "A shell's centre is the mean energy of the middle 80% of its filled states, over all its element's atoms, and its marks are the means around their 10% and 90% points. Its count includes its share of the bonds, so a formally empty shell has one too.", "What a shell has below the lowest energy that is counted, as in the 2s bands of N, O and F, is left out, so its count can be short.", "Energies are from the Fermi level, and states are counted down to −12 eV. A shell may have gaps between its marks, so its centre is a mean and needn't be a level. Weight in a distant band can pull a mark far out, and the centre too.", "Densities of states are of both spins, and are converged to about 5%, except beside narrow peaks and in dips. Those at the Fermi level are averaged over about 0.1 eV, so beside a steep edge they take in its tail.", "The rest of the states lies in shells that aren't named, such as most elements' outer s, or in no orbital, as between the atoms. Most metals' empty p shells aren't projected on, so their neighbours' counts and shares take in part of that weight.", "These states are calculated without spin–orbit coupling, which would split Ta 5d.", "The remaining notes are on the crystal's structure and ground state.", "Without a U, r²SCAN can turn an insulating oxide or halide with moments into a metal.", "r²SCAN can give a metal moments that are too large, or that the real one lacks, and can choose the wrong order."], "caution": "The crystal's structure or ground state is in some doubt; see the notes after the results.", "structure": {"cell": {"a": 22.361, "b": 3.836, "c": 17.788, "beta": 123.51}, "sites": [["Ta", "4c", 0.0377, 0.0048, 0.2887], ["Ta", "4c", 0.0846, 1, 0.6229], ["Ta", "4c", 0.1287, 0.5086, 0.2269], ["Ta", "4c", 0.1302, 0.9904, 0.9553], ["Ta", "4c", 0.2046, 1.0023, 0.5312], ["Ta", "4c", 0.2489, 0.4944, 0.134], ["Nb", "2a", 0, 0.2505, 0], ["O", "2b", 0, -0.0005, 0.5], ["O", "4c", 0.0235, 1.0029, 0.6729], ["O", "4c", 0.036, 0.5078, 0.1038], ["O", "4c", 0.0478, -0.001, 0.8423], ["O", "4c", 0.0516, 0.5043, 0.2727], ["O", "4c", 0.075, 0.9915, 0.0142], ["O", "4c", 0.083, 0.5001, 0.621], ["O", "4c", 0.108, 0.0061, 0.234], ["O", "4c", 0.1235, 0.0033, 0.4061], ["O", "4c", 0.1485, 1.0012, 0.5772], ["O", "4c", 0.151, 0.4931, 0.9913], ["O", "4c", 0.1723, 0.9967, 0.7493], ["O", "4c", 0.1821, 0.4998, 0.1771], ["O", "4c", 0.1957, 0.9954, 0.9185], ["O", "4c", 0.2061, 0.5041, 0.3491], ["O", "4c", 0.2221, 0.5027, 0.5198], ["O", "4c", 0.2254, 0.9948, 0.1025]], "relaxed_in": "r²SCAN", "starting_structure": "a guess, made by putting other elements into another crystal's structure, and relaxing or resizing it with learned potentials"}, "values": {"filled_shells": {"Ta 5d": {"electrons_per_atom": 2.3, "centre_eV": -3.79, "lower_mark_eV": -5.4, "upper_mark_eV": -1.9}, "Nb 4d": {"electrons_per_atom": 2.6, "centre_eV": -3.4, "lower_mark_eV": -4.8, "upper_mark_eV": -1.6}, "O 2p": {"electrons_per_atom": 4.9, "centre_eV": -2.49, "lower_mark_eV": -5.0, "upper_mark_eV": -0.6}}, "states_at_the_fermi_level_per_eV_per_atom": 0.16, "mean_states_per_eV_per_atom_in_ranges_from_the_fermi_level": {"−1.5 to 0 eV": 0.79, "−0.3 to 0 eV": 0.39, "0 to 0.3 eV": 0.049, "0 to 1.5 eV": 0.015}, "shares_at_the_fermi_level_percent": {"O 2p": 99, "the rest": 1}, "states_at_the_fermi_level_per_eV_per_atom_of_its_element": {"Ta 5d": 0.002, "Nb 4d": 0.008, "O 2p": 0.23}}, "ground_state": {"method": "r²SCAN", "program": "our DFT code", "energy_above_hull_meV_per_atom": 25, "magnetic_order": "ferromagnetic", "kind_of_order_is_decided_in_this_method": false}, "notes_on_the_results": {"notes": ["Within 1.5 eV of the Fermi level the density of states, per eV and atom and averaged over about 0.1 eV, is highest (1.10) at −0.70 eV. Within 1.5 eV of the Fermi level it is lowest (0.000) at the upper end of that range.", "The remaining notes are on the crystal's structure and ground state.", "The magnetic order is undecided, since the lowest states are too close to rank with confidence.", "The ground state's Fermi level lies about 0.4 eV below a gap of about 2.8 eV, with 1 hole between them for every 46 atoms. A functional without exact exchange, or a high symmetry, can spread out a carrier that the real crystal traps."]}, "run_times": {"this_property": ["Our DFT code, r²SCAN single point with density of states (46 atoms, 10×10×10 k-mesh, 18×18×18 k-mesh for the density of states, spin-polarised): 2.6 h on 32 vCPUs (Intel Xeon)."]}}